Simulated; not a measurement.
{"material": "Fm-3m HfO₂(110) on P2₁/c La₂SiO₅(100)", "family": "junctions of semiconductors and insulators", "design": {"substrate": "La2SiO5", "film": "HfO2 Fm-3m", "fit": 1}, "method": "One abrupt interface between two stoichiometric slabs in vacuum, at 0 K, with the film strained to the substrate. Indices are on the axes of each space group's standard setting. Each crystal was relaxed beforehand in r²SCAN+rVV10 in VASP. The learned potential PET-MAD ranked its faces and endings, and with D3 chose the arrangement, and but for magnetic metals and some other magnets set the film's thinning and inner displacements and each slab's far face, which DFT holds as they are. r²SCAN+rVV10 in our DFT code (PAW, 480 eV, dipole correction) relaxed up to 6 Å on each side of the interface, and the same atoms of each slab alone, for up to three pairs of endings. The values are those of the pair with the highest work of separation less the cost of its two cuts, which is the potential's less what the bare slabs gain in DFT. Band edges are those of the unstrained bulk crystals in HSE06, plus any spin–orbit shift from r²SCAN in VASP, lined up by the atoms' potentials in each slab's middle, and followed to the interface along any field there.", "check_against_measurements": {"summary": "The valence offsets were compared with published measurements on 103 pairs, whatever face was measured, and the conduction offsets on 40, many of them derived from measured gaps. They were 0.91 and 0.93 eV off (root mean square). Half of the valence offsets were within 0.38 eV, but 19 missed by over 1 eV, and the worst by 3.9 eV. Sorted afterwards, those with a face that is said to be made neutral by a partly filled plane, or with a warning of a field, did no better than predicting no change, and those with a gap of over 6 eV were about 1.2 eV off. The work and the dipole are unchecked. About a fifth of the library was added after this comparison: most of its magnets, ordered alloys and semimetals, every crystal of over 24 atoms, and those with Pr, Nd or a noble gas.", "properties": {"valence offset": {"bar": "missed, with a mean error in a change of 0.92 eV, against a bar of 0.35 and 1.76 for predicting no change", "least_change_taken_as_resolved": "0.95 eV"}, "conduction offset": {"bar": "missed, with a mean error in a change of 0.70 eV, against a bar of 0.35 and 1.42 for predicting no change", "least_change_taken_as_resolved": "0.95 eV"}}}, "known_limit": "Our DFT code often warns that a k-mesh, which is shifted off Γ, lacks the crystal's symmetry. For 107 bulk crystals with that warning, the HSE06 gaps were within 0.1 eV of VASP's. Its effect on the slabs is untested.", "warnings": ["Only those faces of La₂SiO₅ that have small cells were tried, so it may have one of lower energy.", "Nothing tests how far the two crystals would react in time, or whether this interface could be grown. Other faces, endings or oxygen contents can give very different values."], "substrate": {"formula": "La2SiO5", "space_group": "P2_1/c", "lattice_lengths_A": [9.279, 7.502, 7.012], "face": "(100)", "cells_in_the_ending": 1, "outer_planes_before_relaxing": "La₂O₂, O₂ at 0.4 Å, Si₂O₂ at 1.0 Å, O₄ at 2.6 Å", "on_the_relaxed_bare_face": "each element's outermost atom lies at a depth of 0.0 Å for O, 0.1 Å for La and 0.6 Å for Si", "hse06_gap_eV": 6.24, "r2scan_rvv10_gap_without_spin_orbit_coupling_eV": 5.07, "spin_orbit_coupling_included": true, "bare_ionisation_energy_eV": 6.04, "bare_electron_affinity_eV": -0.2}, "film": {"formula": "HfO2", "space_group": "Fm-3m", "lattice_lengths_A": [5.038, 5.038, 5.038], "face": "(110)", "cells_in_the_ending": 1, "outer_planes_before_relaxing": "HfO₂, HfO₂ at 1.8 Å", "on_the_relaxed_bare_face": "each element's outermost atom lies at a depth of 0.0 Å for O and 0.3 Å for Hf", "note": "The lattice lengths are the unstrained crystal's, and the bare levels the strained film's.", "hse06_gap_eV": 5.43, "r2scan_rvv10_gap_without_spin_orbit_coupling_eV": 4.29, "spin_orbit_coupling_included": true, "bare_ionisation_energy_eV": 6.68, "bare_electron_affinity_eV": 1.25}, "fit": "6 cells of HfO₂(110) on 2 of La₂SiO₅(100), with [1-10] along [001], in 105.2 Å² and 390 atoms; the film is strained by −0.7% and −1.6% in the plane and +1.4% along its normal", "values": {"valence_offset_eV": 0.15, "conduction_offset_eV": -0.66, "work_of_separation_J_per_m2": 1.39, "shortest_distance_across_A": 2.1, "interface_dipole_eV": 0.78, "alignment": "between types I and II, as the two valence edges are nearly level"}, "standard_errors": {}, "definitions": {"valence_offset_eV": "The film's valence edge less the substrate's.", "conduction_offset_eV": "The film's conduction edge less the substrate's.", "work_of_separation_J_per_m2": "The energy to part the interface into two relaxed slabs, with the film still strained.", "shortest_distance_across_A": "The shortest distance between an atom of the substrate and one of the film.", "interface_dipole_eV": "How far joining raises the film's levels against the substrate's, from where a common vacuum level puts them."}, "search": ["the learned potential PET-MAD, with D3's dispersion, relaxed 32 placings, and has a work of separation of 1.46 J/m² for this one", "La₂SiO₅ ends, before relaxing and in one cell of its face, in La₂O₂, O₂ at 0.4 Å, Si₂O₂ at 1.0 Å, O₄ at 2.6 Å", "HfO₂ ends, before relaxing and in one cell of its face, in HfO₂, HfO₂ at 1.8 Å"], "other_endings": [], "bonding": "shortest distance across 2.10 Å (Hf–O, the film's atom first); contacts within 1.17 times their covalent radii and 0.7 Å of both atoms' shortest: Hf–O 3.8 per nm² at 2.10–2.15 Å, O–La 7.6 per nm² at 2.51–3.06 Å, Hf–La 1.9 per nm² at 3.20–3.22 Å", "structure": {"cell_A": [[7.012, 0.0, 0.0], [0.0, 15.003, 0.0], [0.0, 0.0, 60.48]], "symbols": "O O La La O O Si Si O O O O O O La La La La O O O O O O Si Si O O La La O O O O La La O O Si Si O O O O O O La La La La O O O O O O Si Si O O La La O O O O La La O O Si Si O O O O O O La La La La O O O O O O Si Si O O La La O O O O La La O O Si Si O O O O O O La La La La O O O O O O Si Si O O La La O O O O La La O O Si Si O O O O O O La La La La O O O O O O Si Si O O La La O O O O La La O O Si Si O O O O O O La La La La O O O O O O Si Si O O La La O O Hf O O Hf O O Hf O O Hf O O Hf O O Hf O O Hf O O Hf O O Hf O O Hf O O Hf O O Hf O O Hf O O Hf O O Hf O O Hf O O Hf O O Hf O O Hf O O Hf O O Hf O O Hf O O Hf O O Hf O O Hf O O Hf O O Hf O O Hf O O Hf O O Hf O O Hf O O Hf O O Hf O O Hf O O Hf O O Hf O O Hf O O Hf O O Hf O O Hf O O Hf O O Hf O O Hf O O Hf O O Hf O O Hf O O Hf O O Hf O O Hf O O Hf O O Hf O O Hf O O Hf O O Hf O O Hf O O Hf O O Hf O O Hf O O Hf O O Hf O O Hf O O Hf O O Hf O O Hf O O Hf O O Hf O O", "substrate_atoms": 192, "positions_from_the_learned_potential_A": [[3.19, 2.06, 7.95], [6.69, 1.68, 7.96], [3.08, 4.42, 7.93], [6.58, 6.83, 7.93], [5.38, 4.18, 7.91], [1.88, 7.06, 7.91], [3.0, 0.57, 8.54], [6.5, 3.17, 8.55], [0.81, 4.18, 8.58], [4.32, 7.07, 8.58], [2.75, 0.82, 10.18], [6.26, 2.93, 10.19], [3.13, 4.63, 10.18], [6.64, 6.61, 10.18], [0.79, 4.69, 11.06], [4.3, 6.56, 11.06], [4.02, 2.74, 11.31], [0.52, 1.01, 11.31], [1.76, 2.82, 12.19], [5.26, 0.93, 12.19], [2.02, 6.49, 12.26], [5.53, 4.76, 12.26], [4.12, 3.22, 13.77], [0.61, 0.53, 13.77], [1.83, 6.92, 13.82], [5.33, 4.34, 13.82], [6.6, 3.47, 14.4], [3.09, 0.28, 14.4], [1.92, 2.6, 14.62], [5.43, 1.15, 14.62], [1.59, 5.65, 14.78], [5.09, 5.61, 14.78], [0.29, 1.86, 16.41], [3.79, 1.89, 16.41], [6.96, 4.91, 16.57], [3.46, 6.35, 16.57], [2.29, 4.03, 16.79], [5.79, 7.22, 16.79], [0.05, 0.58, 17.37], [3.55, 3.17, 17.37], [4.77, 4.28, 17.42], [1.26, 6.97, 17.42], [6.86, 0.99, 18.94], [3.36, 2.76, 18.94], [0.12, 4.7, 19.0], [3.62, 6.55, 19.0], [4.86, 4.69, 19.89], [1.36, 6.57, 19.89], [1.06, 2.82, 20.09], [4.57, 0.94, 20.09], [5.81, 2.8, 20.99], [2.3, 0.95, 20.99], [6.07, 6.51, 21.04], [2.57, 4.74, 21.04], [1.16, 3.22, 22.57], [4.66, 0.53, 22.57], [5.88, 6.92, 22.62], [2.37, 4.34, 22.62], [3.64, 3.47, 23.2], [0.13, 0.28, 23.2], [5.97, 2.6, 23.41], [2.47, 1.15, 23.41], [5.64, 5.65, 23.57], [2.13, 5.61, 23.57], [4.34, 1.86, 25.2], [0.83, 1.89, 25.2], [4.0, 4.91, 25.36], [0.5, 6.35, 25.36], [6.34, 4.03, 25.58], [2.83, 7.22, 25.58], [4.1, 0.58, 26.16], [0.59, 3.17, 26.16], [1.8, 4.28, 26.21], [5.31, 6.97, 26.21], [3.91, 0.97, 27.73], [0.37, 2.71, 27.7], [4.21, 4.68, 27.82], [0.69, 6.56, 27.81], [1.97, 4.79, 28.73], [5.48, 6.44, 28.76], [5.15, 2.74, 28.99], [1.56, 0.9, 28.87], [2.74, 2.79, 29.63], [6.38, 0.85, 29.78], [3.35, 6.94, 29.85], [6.86, 4.33, 29.86], [4.97, 3.52, 31.36], [1.65, 0.44, 31.44], [2.82, 6.88, 31.42], [6.34, 4.42, 31.43], [0.32, 3.48, 32.42], [4.17, 0.76, 31.56], [2.72, 2.98, 31.87], [6.36, 0.55, 32.26], [2.49, 5.33, 31.59], [6.11, 6.0, 31.59], [3.19, 9.56, 7.95], [6.69, 9.19, 7.96], [3.08, 11.92, 7.93], [6.58, 14.33, 7.93], [5.38, 11.69, 7.91], [1.88, 14.56, 7.91], [3.0, 8.07, 8.54], [6.5, 10.67, 8.55], [0.81, 11.68, 8.58], [4.32, 14.57, 8.58], [2.75, 8.32, 10.18], [6.26, 10.43, 10.19], [3.13, 12.14, 10.18], [6.64, 14.11, 10.18], [0.79, 12.2, 11.06], [4.3, 14.06, 11.06], [4.02, 10.24, 11.31], [0.52, 8.51, 11.31], [1.76, 10.32, 12.19], [5.26, 8.43, 12.19], [2.02, 13.99, 12.26], [5.53, 12.26, 12.26], [4.12, 10.72, 13.77], [0.61, 8.03, 13.77], [1.83, 14.42, 13.82], [5.33, 11.84, 13.82], [6.6, 10.97, 14.4], [3.09, 7.78, 14.4], [1.92, 10.1, 14.62], [5.43, 8.66, 14.62], [1.59, 13.15, 14.78], [5.09, 13.11, 14.78], [0.29, 9.36, 16.41], [3.79, 9.4, 16.41], [6.96, 12.41, 16.57], [3.46, 13.85, 16.57], [2.29, 11.53, 16.79], [5.79, 14.72, 16.79], [0.05, 8.09, 17.37], [3.55, 10.67, 17.37], [4.77, 11.78, 17.42], [1.26, 14.47, 17.42], [6.86, 8.5, 18.94], [3.36, 10.26, 18.94], [0.12, 12.2, 19.0], [3.62, 14.05, 19.0], [4.86, 12.19, 19.89], [1.36, 14.07, 19.89], [1.06, 10.32, 20.09], [4.57, 8.44, 20.09], [5.81, 10.3, 20.99], [2.3, 8.45, 20.99], [6.07, 14.01, 21.04], [2.57, 12.25, 21.04], [1.16, 10.72, 22.57], [4.66, 8.03, 22.57], [5.88, 14.42, 22.62], [2.37, 11.84, 22.62], [3.64, 10.97, 23.2], [0.13, 7.78, 23.2], [5.97, 10.1, 23.41], [2.47, 8.66, 23.41], [5.64, 13.15, 23.57], [2.13, 13.11, 23.57], [4.34, 9.36, 25.2], [0.83, 9.4, 25.2], [4.0, 12.41, 25.36], [0.5, 13.85, 25.36], [6.34, 11.53, 25.58], [2.83, 14.72, 25.58], [4.1, 8.09, 26.16], [0.59, 10.67, 26.16], [1.8, 11.78, 26.21], [5.31, 14.47, 26.21], [3.87, 8.55, 27.69], [0.39, 10.29, 27.73], [4.12, 12.22, 27.75], [0.62, 14.02, 27.75], [1.85, 12.22, 28.69], [5.35, 14.04, 28.67], [5.05, 10.34, 28.87], [1.64, 8.5, 28.92], [2.84, 10.36, 29.78], [6.26, 8.47, 29.64], [3.07, 14.0, 29.86], [6.55, 12.24, 29.87], [5.13, 10.79, 31.46], [1.54, 7.92, 31.39], [3.05, 14.59, 31.42], [6.51, 11.7, 31.43], [0.62, 10.55, 31.66], [3.85, 7.78, 32.42], [2.82, 10.41, 32.24], [6.25, 8.34, 31.88], [3.48, 13.34, 32.38], [6.88, 12.98, 32.37], [0.39, 8.08, 52.31], [5.65, 6.87, 52.57], [5.65, 4.3, 52.57], [5.65, 5.58, 50.89], [0.39, 4.33, 50.72], [3.9, 6.83, 50.72], [3.9, 8.09, 48.85], [5.65, 6.83, 48.92], [5.65, 4.35, 48.92], [5.65, 5.59, 47.11], [3.9, 4.32, 47.11], [0.39, 6.85, 47.11], [3.9, 8.09, 45.3], [5.65, 6.82, 45.3], [5.65, 4.35, 45.3], [5.65, 5.59, 43.5], [3.9, 4.32, 43.5], [3.9, 6.85, 43.5], [3.9, 8.09, 41.69], [5.65, 6.82, 41.69], [5.65, 4.35, 41.69], [5.65, 5.59, 39.89], [3.9, 4.32, 39.89], [3.9, 6.85, 39.89], [3.92, 8.14, 38.14], [5.65, 6.99, 38.1], [5.7, 4.49, 38.09], [5.68, 5.5, 36.22], [3.92, 4.18, 36.42], [3.94, 6.65, 36.25], [3.94, 7.85, 34.57], [5.77, 6.83, 34.47], [5.61, 4.28, 34.56], [0.39, 3.08, 52.31], [5.65, 1.87, 52.57], [5.65, 14.3, 52.57], [5.65, 0.58, 50.89], [0.39, 14.33, 50.72], [3.9, 1.83, 50.72], [3.9, 3.08, 48.85], [5.65, 1.82, 48.92], [5.65, 14.35, 48.92], [5.65, 0.58, 47.11], [3.9, 14.33, 47.11], [0.39, 1.85, 47.11], [3.9, 3.08, 45.3], [5.65, 1.82, 45.3], [5.65, 14.35, 45.3], [5.65, 0.58, 43.5], [3.9, 14.33, 43.5], [3.9, 1.85, 43.5], [3.9, 3.08, 41.69], [5.65, 1.82, 41.69], [5.65, 14.35, 41.69], [5.65, 0.58, 39.89], [3.9, 14.33, 39.89], [3.9, 1.85, 39.89], [3.89, 3.08, 38.19], [5.68, 1.98, 38.02], [5.59, 14.52, 38.06], [5.68, 0.48, 36.14], [3.91, 14.18, 36.16], [3.88, 1.65, 36.26], [3.96, 3.01, 34.79], [5.65, 1.86, 34.23], [5.7, 14.37, 34.33], [0.39, 13.08, 52.31], [5.65, 11.87, 52.57], [5.65, 9.3, 52.57], [5.65, 10.58, 50.89], [0.39, 9.33, 50.72], [3.9, 11.83, 50.72], [3.9, 13.09, 48.85], [5.65, 11.83, 48.92], [5.65, 9.35, 48.92], [5.65, 10.59, 47.11], [3.9, 9.32, 47.11], [0.39, 11.85, 47.11], [3.9, 13.09, 45.3], [5.65, 11.83, 45.3], [5.65, 9.35, 45.3], [5.65, 10.59, 43.5], [3.9, 9.32, 43.5], [3.9, 11.85, 43.5], [3.9, 13.09, 41.69], [5.65, 11.83, 41.69], [5.65, 9.35, 41.69], [5.65, 10.59, 39.89], [3.9, 9.32, 39.89], [3.9, 11.85, 39.89], [3.88, 13.09, 38.07], [5.67, 11.99, 37.98], [5.62, 9.52, 38.06], [5.6, 10.54, 36.07], [3.94, 9.15, 36.16], [3.81, 11.69, 36.27], [3.83, 13.08, 34.44], [5.47, 11.85, 34.43], [5.76, 9.26, 34.28], [3.9, 8.08, 52.31], [2.14, 6.87, 52.57], [2.14, 4.3, 52.57], [2.15, 5.58, 50.89], [3.9, 4.33, 50.72], [0.39, 6.83, 50.72], [0.39, 8.09, 48.85], [2.14, 6.83, 48.92], [2.14, 4.35, 48.92], [2.14, 5.59, 47.11], [0.39, 4.32, 47.11], [3.9, 6.85, 47.11], [0.39, 8.09, 45.3], [2.14, 6.82, 45.3], [2.14, 4.35, 45.3], [2.14, 5.59, 43.5], [0.39, 4.32, 43.5], [0.39, 6.85, 43.5], [0.39, 8.09, 41.69], [2.14, 6.82, 41.69], [2.14, 4.35, 41.69], [2.14, 5.59, 39.89], [0.39, 4.32, 39.89], [0.39, 6.85, 39.89], [0.4, 8.1, 38.18], [2.17, 7.0, 38.1], [2.13, 4.49, 38.1], [2.19, 5.49, 36.19], [0.44, 4.18, 36.27], [0.42, 6.66, 36.4], [0.45, 7.94, 34.82], [2.12, 6.81, 34.51], [2.29, 4.27, 34.5], [3.9, 3.08, 52.31], [2.14, 1.87, 52.57], [2.14, 14.3, 52.57], [2.15, 0.58, 50.89], [3.9, 14.33, 50.72], [0.39, 1.83, 50.72], [0.39, 3.08, 48.85], [2.14, 1.82, 48.92], [2.14, 14.35, 48.92], [2.14, 0.58, 47.11], [0.39, 14.33, 47.11], [3.9, 1.85, 47.11], [0.39, 3.08, 45.3], [2.14, 1.82, 45.3], [2.14, 14.35, 45.3], [2.14, 0.58, 43.5], [0.39, 14.33, 43.5], [0.39, 1.85, 43.5], [0.39, 3.08, 41.69], [2.14, 1.82, 41.69], [2.14, 14.35, 41.69], [2.14, 0.58, 39.89], [0.39, 14.33, 39.89], [0.39, 1.85, 39.89], [0.4, 3.12, 38.16], [2.13, 1.98, 38.08], [2.16, 14.51, 38.0], [2.1, 0.47, 36.08], [0.29, 14.12, 36.28], [0.41, 1.67, 36.07], [0.41, 3.13, 34.53], [2.23, 1.88, 34.17], [1.96, 14.28, 34.46], [3.9, 13.08, 52.31], [2.14, 11.87, 52.57], [2.14, 9.3, 52.57], [2.15, 10.58, 50.89], [3.9, 9.33, 50.72], [0.39, 11.83, 50.72], [0.39, 13.09, 48.85], [2.14, 11.83, 48.92], [2.14, 9.35, 48.92], [2.14, 10.59, 47.11], [0.39, 9.32, 47.11], [3.9, 11.85, 47.11], [0.39, 13.09, 45.3], [2.14, 11.83, 45.3], [2.14, 9.35, 45.3], [2.14, 10.59, 43.5], [0.39, 9.32, 43.5], [0.39, 11.85, 43.5], [0.39, 13.09, 41.69], [2.14, 11.83, 41.69], [2.14, 9.35, 41.69], [2.14, 10.59, 39.89], [0.39, 9.32, 39.89], [0.39, 11.85, 39.89], [0.38, 13.13, 38.14], [2.09, 11.99, 38.08], [2.19, 9.52, 38.02], [2.16, 10.51, 36.11], [0.38, 9.18, 36.34], [0.42, 11.62, 36.06], [0.33, 12.95, 34.48], [2.2, 11.78, 34.22], [2.12, 9.27, 34.35]], "relaxed_positions_A": [[3.19, 2.06, 7.95], [6.69, 1.68, 7.96], [3.08, 4.42, 7.93], [6.58, 6.83, 7.93], [5.38, 4.18, 7.91], [1.88, 7.06, 7.91], [3.0, 0.57, 8.54], [6.5, 3.17, 8.55], [0.81, 4.18, 8.58], [4.32, 7.07, 8.58], [2.75, 0.82, 10.18], [6.26, 2.93, 10.19], [3.13, 4.63, 10.18], [6.64, 6.61, 10.18], [0.79, 4.69, 11.06], [4.3, 6.56, 11.06], [4.02, 2.74, 11.31], [0.52, 1.01, 11.31], [1.76, 2.82, 12.19], [5.26, 0.93, 12.19], [2.02, 6.49, 12.26], [5.53, 4.76, 12.26], [4.12, 3.22, 13.77], [0.61, 0.53, 13.77], [1.83, 6.92, 13.82], [5.33, 4.34, 13.82], [6.6, 3.47, 14.4], [3.09, 0.28, 14.4], [1.92, 2.6, 14.62], [5.43, 1.15, 14.62], [1.59, 5.65, 14.78], [5.09, 5.61, 14.78], [0.29, 1.86, 16.41], [3.79, 1.89, 16.41], [6.96, 4.91, 16.57], [3.46, 6.35, 16.57], [2.29, 4.03, 16.79], [5.79, 7.22, 16.79], [0.05, 0.58, 17.37], [3.55, 3.17, 17.37], [4.77, 4.28, 17.42], [1.26, 6.97, 17.42], [6.86, 0.99, 18.94], [3.36, 2.76, 18.94], [0.12, 4.7, 19.0], [3.62, 6.55, 19.0], [4.86, 4.69, 19.89], [1.36, 6.57, 19.89], [1.06, 2.82, 20.09], [4.57, 0.94, 20.09], [5.81, 2.8, 20.99], [2.3, 0.95, 20.99], [6.07, 6.51, 21.04], [2.57, 4.74, 21.04], [1.16, 3.22, 22.57], [4.66, 0.53, 22.57], [5.88, 6.92, 22.62], [2.37, 4.34, 22.62], [3.64, 3.47, 23.2], [0.13, 0.28, 23.2], [5.97, 2.6, 23.41], [2.47, 1.15, 23.41], [5.64, 5.65, 23.57], [2.13, 5.61, 23.57], [4.34, 1.86, 25.2], [0.83, 1.89, 25.2], [4.0, 4.91, 25.36], [0.5, 6.35, 25.36], [6.34, 4.03, 25.58], [2.83, 7.22, 25.58], [4.1, 0.58, 26.16], [0.59, 3.17, 26.16], [1.8, 4.28, 26.21], [5.31, 6.97, 26.21], [3.9, 0.97, 27.74], [0.38, 2.72, 27.72], [4.2, 4.67, 27.86], [0.68, 6.57, 27.85], [1.94, 4.76, 28.71], [5.45, 6.47, 28.72], [5.15, 2.75, 29.0], [1.57, 0.89, 28.88], [2.76, 2.78, 29.66], [6.37, 0.85, 29.81], [3.33, 6.93, 29.89], [6.84, 4.32, 29.91], [4.99, 3.46, 31.46], [1.64, 0.43, 31.48], [2.81, 6.87, 31.46], [6.33, 4.4, 31.49], [0.32, 3.46, 32.47], [4.15, 0.74, 31.64], [2.71, 2.98, 31.89], [6.35, 0.59, 32.25], [2.48, 5.32, 31.66], [6.11, 5.98, 31.69], [3.19, 9.56, 7.95], [6.69, 9.19, 7.96], [3.08, 11.92, 7.93], [6.58, 14.33, 7.93], [5.38, 11.69, 7.91], [1.88, 14.56, 7.91], [3.0, 8.07, 8.54], [6.5, 10.67, 8.55], [0.81, 11.68, 8.58], [4.32, 14.57, 8.58], [2.75, 8.32, 10.18], [6.26, 10.43, 10.19], [3.13, 12.14, 10.18], [6.64, 14.11, 10.18], [0.79, 12.2, 11.06], [4.3, 14.06, 11.06], [4.02, 10.24, 11.31], [0.52, 8.51, 11.31], [1.76, 10.32, 12.19], [5.26, 8.43, 12.19], [2.02, 13.99, 12.26], [5.53, 12.26, 12.26], [4.12, 10.72, 13.77], [0.61, 8.03, 13.77], [1.83, 14.42, 13.82], [5.33, 11.84, 13.82], [6.6, 10.97, 14.4], [3.09, 7.78, 14.4], [1.92, 10.1, 14.62], [5.43, 8.66, 14.62], [1.59, 13.15, 14.78], [5.09, 13.11, 14.78], [0.29, 9.36, 16.41], [3.79, 9.4, 16.41], [6.96, 12.41, 16.57], [3.46, 13.85, 16.57], [2.29, 11.53, 16.79], [5.79, 14.72, 16.79], [0.05, 8.09, 17.37], [3.55, 10.67, 17.37], [4.77, 11.78, 17.42], [1.26, 14.47, 17.42], [6.86, 8.5, 18.94], [3.36, 10.26, 18.94], [0.12, 12.2, 19.0], [3.62, 14.05, 19.0], [4.86, 12.19, 19.89], [1.36, 14.07, 19.89], [1.06, 10.32, 20.09], [4.57, 8.44, 20.09], [5.81, 10.3, 20.99], [2.3, 8.45, 20.99], [6.07, 14.01, 21.04], [2.57, 12.25, 21.04], [1.16, 10.72, 22.57], [4.66, 8.03, 22.57], [5.88, 14.42, 22.62], [2.37, 11.84, 22.62], [3.64, 10.97, 23.2], [0.13, 7.78, 23.2], [5.97, 10.1, 23.41], [2.47, 8.66, 23.41], [5.64, 13.15, 23.57], [2.13, 13.11, 23.57], [4.34, 9.36, 25.2], [0.83, 9.4, 25.2], [4.0, 12.41, 25.36], [0.5, 13.85, 25.36], [6.34, 11.53, 25.58], [2.83, 14.72, 25.58], [4.1, 8.09, 26.16], [0.59, 10.67, 26.16], [1.8, 11.78, 26.21], [5.31, 14.47, 26.21], [3.88, 8.53, 27.71], [0.39, 10.28, 27.74], [4.12, 12.21, 27.78], [0.62, 14.03, 27.78], [1.85, 12.21, 28.67], [5.36, 14.05, 28.65], [5.07, 10.35, 28.87], [1.64, 8.49, 28.93], [2.85, 10.36, 29.8], [6.27, 8.47, 29.66], [3.07, 14.0, 29.88], [6.54, 12.24, 29.89], [5.12, 10.78, 31.49], [1.55, 7.94, 31.46], [3.04, 14.56, 31.44], [6.5, 11.7, 31.45], [0.62, 10.56, 31.7], [3.86, 7.76, 32.46], [2.81, 10.38, 32.23], [6.24, 8.33, 31.9], [3.44, 13.3, 32.41], [6.85, 12.98, 32.41], [0.41, 8.1, 52.34], [5.67, 6.88, 52.61], [5.67, 4.31, 52.61], [5.67, 5.6, 50.93], [0.41, 4.35, 50.75], [3.92, 6.85, 50.75], [3.92, 8.1, 48.88], [5.67, 6.84, 48.95], [5.67, 4.36, 48.95], [5.67, 5.6, 47.15], [3.92, 4.34, 47.15], [0.41, 6.86, 47.15], [3.92, 8.1, 45.34], [5.67, 6.84, 45.34], [5.67, 4.36, 45.34], [5.67, 5.6, 43.53], [3.92, 4.34, 43.53], [3.92, 6.86, 43.53], [3.92, 8.1, 41.73], [5.67, 6.84, 41.73], [5.67, 4.36, 41.73], [5.67, 5.6, 39.92], [3.92, 4.34, 39.92], [3.92, 6.86, 39.92], [3.93, 8.16, 38.16], [5.67, 7.03, 38.15], [5.72, 4.54, 38.13], [5.7, 5.52, 36.24], [3.94, 4.18, 36.44], [3.95, 6.65, 36.3], [3.95, 7.85, 34.6], [5.79, 6.83, 34.53], [5.63, 4.28, 34.6], [0.41, 3.1, 52.34], [5.67, 1.88, 52.61], [5.67, 14.32, 52.61], [5.67, 0.6, 50.93], [0.41, 14.35, 50.75], [3.92, 1.85, 50.75], [3.92, 3.1, 48.88], [5.67, 1.84, 48.95], [5.67, 14.36, 48.95], [5.67, 0.6, 47.15], [3.92, 14.34, 47.15], [0.41, 1.86, 47.15], [3.92, 3.1, 45.34], [5.67, 1.84, 45.34], [5.67, 14.36, 45.34], [5.67, 0.6, 43.53], [3.92, 14.34, 43.53], [3.92, 1.86, 43.53], [3.92, 3.1, 41.73], [5.67, 1.84, 41.73], [5.67, 14.36, 41.73], [5.67, 0.6, 39.92], [3.92, 14.34, 39.92], [3.92, 1.86, 39.92], [3.91, 3.1, 38.22], [5.69, 2.02, 38.1], [5.62, 14.56, 38.08], [5.69, 0.47, 36.12], [3.92, 14.19, 36.18], [3.91, 1.66, 36.31], [3.99, 3.01, 34.83], [5.69, 1.84, 34.32], [5.7, 14.35, 34.34], [0.41, 13.1, 52.34], [5.67, 11.88, 52.61], [5.67, 9.31, 52.61], [5.67, 10.6, 50.93], [0.41, 9.35, 50.75], [3.92, 11.85, 50.75], [3.92, 13.1, 48.88], [5.67, 11.84, 48.95], [5.67, 9.36, 48.95], [5.67, 10.6, 47.15], [3.92, 9.34, 47.15], [0.41, 11.86, 47.15], [3.92, 13.1, 45.34], [5.67, 11.84, 45.34], [5.67, 9.36, 45.34], [5.67, 10.6, 43.53], [3.92, 9.34, 43.53], [3.92, 11.86, 43.53], [3.92, 13.1, 41.73], [5.67, 11.84, 41.73], [5.67, 9.36, 41.73], [5.67, 10.6, 39.92], [3.92, 9.34, 39.92], [3.92, 11.86, 39.92], [3.9, 13.11, 38.09], [5.68, 12.03, 38.04], [5.64, 9.56, 38.09], [5.62, 10.53, 36.08], [3.95, 9.15, 36.2], [3.83, 11.69, 36.31], [3.84, 13.08, 34.45], [5.49, 11.84, 34.47], [5.78, 9.26, 34.32], [3.92, 8.1, 52.34], [2.16, 6.88, 52.61], [2.16, 4.31, 52.61], [2.17, 5.6, 50.93], [3.92, 4.35, 50.75], [0.41, 6.85, 50.75], [0.41, 8.1, 48.88], [2.16, 6.84, 48.95], [2.16, 4.36, 48.95], [2.16, 5.6, 47.15], [0.41, 4.34, 47.15], [3.92, 6.86, 47.15], [0.41, 8.1, 45.34], [2.16, 6.84, 45.34], [2.16, 4.36, 45.34], [2.16, 5.6, 43.53], [0.41, 4.34, 43.53], [0.41, 6.86, 43.53], [0.41, 8.1, 41.73], [2.16, 6.84, 41.73], [2.16, 4.36, 41.73], [2.16, 5.6, 39.92], [0.41, 4.34, 39.92], [0.41, 6.86, 39.92], [0.42, 8.13, 38.2], [2.19, 7.04, 38.16], [2.15, 4.54, 38.13], [2.21, 5.48, 36.21], [0.46, 4.2, 36.3], [0.45, 6.67, 36.44], [0.48, 7.93, 34.85], [2.15, 6.8, 34.56], [2.31, 4.26, 34.52], [3.92, 3.1, 52.34], [2.16, 1.88, 52.61], [2.16, 14.32, 52.61], [2.17, 0.6, 50.93], [3.92, 14.35, 50.75], [0.41, 1.85, 50.75], [0.41, 3.1, 48.88], [2.16, 1.84, 48.95], [2.16, 14.36, 48.95], [2.16, 0.6, 47.15], [0.41, 14.34, 47.15], [3.92, 1.86, 47.15], [0.41, 3.1, 45.34], [2.16, 1.84, 45.34], [2.16, 14.36, 45.34], [2.16, 0.6, 43.53], [0.41, 14.34, 43.53], [0.41, 1.86, 43.53], [0.41, 3.1, 41.73], [2.16, 1.84, 41.73], [2.16, 14.36, 41.73], [2.16, 0.6, 39.92], [0.41, 14.34, 39.92], [0.41, 1.86, 39.92], [0.42, 3.13, 38.18], [2.16, 2.03, 38.15], [2.16, 14.56, 38.03], [2.11, 0.48, 36.07], [0.31, 14.12, 36.28], [0.43, 1.68, 36.17], [0.43, 3.12, 34.58], [2.24, 1.86, 34.26], [1.98, 14.27, 34.48], [3.92, 13.1, 52.34], [2.16, 11.88, 52.61], [2.16, 9.31, 52.61], [2.17, 10.6, 50.93], [3.92, 9.35, 50.75], [0.41, 11.85, 50.75], [0.41, 13.1, 48.88], [2.16, 11.84, 48.95], [2.16, 9.36, 48.95], [2.16, 10.6, 47.15], [0.41, 9.34, 47.15], [3.92, 11.86, 47.15], [0.41, 13.1, 45.34], [2.16, 11.84, 45.34], [2.16, 9.36, 45.34], [2.16, 10.6, 43.53], [0.41, 9.34, 43.53], [0.41, 11.86, 43.53], [0.41, 13.1, 41.73], [2.16, 11.84, 41.73], [2.16, 9.36, 41.73], [2.16, 10.6, 39.92], [0.41, 9.34, 39.92], [0.41, 11.86, 39.92], [0.4, 13.15, 38.15], [2.11, 12.04, 38.13], [2.21, 9.56, 38.06], [2.18, 10.52, 36.11], [0.4, 9.18, 36.36], [0.43, 11.63, 36.12], [0.34, 12.93, 34.49], [2.21, 11.76, 34.26], [2.16, 9.25, 34.39]], "largest_force_eV_per_A": 0.014}, "run_times": ["structure search with the learned potential PET-MAD and D3 (390 atoms): 1,222 s on 16 vCPUs (Intel Xeon).", "r²SCAN+rVV10 potentials and edges of a bulk crystal in our DFT code, 2 runs (3 to 32 atoms): 7 to 19 s each on 16 vCPUs (Intel Xeon).", "HSE06 band edges of a bulk crystal in our DFT code (32 atoms): 12 s on 60 vCPUs (AMD EPYC).", "HSE06 band edges of a bulk crystal in our DFT code (3 atoms): 8 s on 16 vCPUs (Intel Xeon).", "r²SCAN+rVV10 relaxation of a slab in our DFT code, 4 runs (192 to 390 atoms): 245 to 4,072 s each on 16 vCPUs (AMD EPYC, Intel Xeon).", "r²SCAN+rVV10 single point of a slab in our DFT code (390 atoms): 957 s on 60 vCPUs (Intel Xeon).", "r²SCAN+rVV10 single point of a slab in our DFT code, 2 runs (192 to 198 atoms): 263 to 310 s each on 16 vCPUs (AMD EPYC, Intel Xeon)."]}